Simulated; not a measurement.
{"reaction": "AlH(CH3)2 + N2H4 → AlH(NH2NH)(CH3) + CH4", "what": "Protolysis in the gas: the NH2NH of N2H4 takes the place of CH3 on Al, and that leaves with its H.", "about": "One reaction of two uncharged molecules in the gas. The first is a precursor for atomic layer or chemical vapour deposition, a fragment of one or the product of its earlier exchanges, and the other a co-reactant, etchant, by-product or radical that it may meet. Such reactions run where doses overlap, and are only analogues of those on a surface. The reaction was listed by rule, so the same pair may react faster in another way, and its molecules may never have been made. Each is taken as a monomer, though some, such as BH3 and many of Al's, dimerise. Formulas show which atoms are joined, and no multiple bonds.", "method": {"program": "PySCF 2.15.1, in Gaussian basis sets with density fitting. Elements beyond Kr have scalar-relativistic core potentials, and lighter ones no relativity.", "search": "The learned potential OrbMol-v2 searched each molecule's shapes, conformers and spins. It sought the path from random guesses with the bonds half made, and by drawing the free molecules together, and followed each saddle down on both sides. Isomers of one complex are taken to interconvert freely.", "structures": "The lowest few forms of each molecule and the lowest path's saddles were relaxed in ωB97X-D3(BJ), in def2-TZVP with def2-SVP on C and H. So were that path's intermediates, and the reactants' complex and the deepest one where the potential binds them by over 34 kJ/mol, in one whole spin. That functional also gave the harmonic vibrations (by finite differences), the dipoles, the Mayer bond orders and the Hirshfeld charges, whose free atoms are spherical, spin-restricted Hartree–Fock ones.", "energies": "Single points on those structures in def2-TZVPD, with no counterpoise correction. ωB97M-V is the main method, and each molecule has the spin that is lowest in it. Open shells are unrestricted, and so is a singlet saddle, pair's complex or molecule with a partly filled d shell, where ωB97X-D3(BJ) finds that lower. Those states were tested for stability only in that functional, from which the others start. The d⁰ molecules of Cr, Ru and Os were tested too, unless a doubt says otherwise, but are taken as open shells only where all four functionals prefer that by 8 kJ/mol or more, since exact exchange favours it. Other singlet molecules are restricted and untested. r²SCAN has no exact exchange, and usually puts barriers too low. Spin–orbit coupling is left out, but for the levels of free O, OH and halogen atoms, which are from separate first-order PBE0 runs in our DFT code.", "CCSD(T)": "On restricted Hartree–Fock orbitals with a frozen core, in def2-TZVPP, plus MP2's change on going to def2-QZVPP. It isn't extrapolated to a complete basis. Transition metals' outer s and p shells, and the d shells of Ga to Br and In to I, are correlated in these valence bases with no counterpoise correction, which overbinds their saddles and complexes (by up to 26 kJ/mol, or 39%, in a few tests in MP2).", "thermal_terms": "Ideal gases at 1 bar, of rigid rotors with unscaled harmonic vibrations, each in one conformer. The entropy of modes under about 100 cm⁻¹ is damped by Grimme's formula. All the methods share these terms.", "rates": "Transition-state theory from the free reactants over each saddle, with Eckart's tunnelling. That is in series with their meeting, as hard spheres 5 Å across, and with the products' parting, by detailed balance with such a meeting (or for a single product, with its falling apart at kT/h). They're forward rates, in the limit of high pressure, with any complex in a steady state. An error of 10 kJ/mol changes one eightfold at 300 °C. The shared entropies' error can be tenfold too, and isn't in the spread."}, "known_errors": ["Against measurements on small molecules, ωB97M-V missed three of our five marks. Its reaction enthalpies are off by 7 kJ/mol on average (8%) in 27 cases with no transition metal, which passed, and by 20 (24%) in 14 with one, which missed. Its 16 rates of abstraction are off threefold on average, which passed. Its 12 other rates are off twentyfold, and their changes between like cases by 106%, which missed. The worst are its only two of transition metals: Ti(NMe2)4 with NH3 is ten million times too slow, for no known reason, and Fe(CO)4 with H2, which changes spin, 20,000 times too fast. Its 20 activation energies are off by 7 kJ/mol (42%), which missed. In that order CCSD(T), which lacks that Ti case, is off by 6%, 16%, elevenfold, eightfold and 21%. Four more cases have no calculated rate. Nearly all the rates are of silanes and germanes, and none is of Mo, W, Ru, Rh or Ir, nor of an exchange between centres, a silylation, an addition to an oxo or a transfer of O.", "In 47 random cases with a rate, most of them small, a separate search from other random starts gave one over ten times higher in 1 (2%), by 300,000 times, and over ten times lower in 2.", "DFT refines only the potential's lowest saddle for a stage, unless that fails. "], "molecules": {"AlH(CH3)2": {"spin": "singlet", "reacting_bonds": ["Al–C 1.95 Å, order 1.06"], "charges_e": ["Al +0.55"], "dipole_D": 0.75, "symmetry_number": 2}, "N2H4": {"spin": "singlet", "reacting_bonds": ["H–N 1.02 Å, order 0.99"], "dipole_D": 2.04, "symmetry_number": 2}, "AlH(NH2NH)(CH3)": {"spin": "singlet", "reacting_bonds": ["Al–N 1.84 Å, order 0.86; summed over that group's 2 donor atoms, 1.38"], "charges_e": ["Al +0.47"], "dipole_D": 2.83, "symmetry_number": 1}, "CH4": {"spin": "singlet", "reacting_bonds": ["H–C 1.10 Å, order 1.00"], "dipole_D": 0.0, "symmetry_number": 12}}, "reaction_enthalpy_at_298_K_kJ_mol": {"ωB97M-V": -104.4, "PW6B95-D3(BJ)": -108.5, "PBE0-D3(BJ)": -101.2, "r²SCAN-D4": -112.3, "CCSD(T)": -107.9, "range": "11.1 kJ/mol, 10% of their mean size", "signs": "agree"}, "of_which_zero_point_kJ_mol": 0.1, "reaction_entropy_at_298_K_J_mol_K": -37.2, "ωB97M-V_reaction_free_energy_at_1_bar_kJ_mol": {"100 °C": -90.9, "200 °C": -87.8, "300 °C": -84.7, "400 °C": -81.8}, "paths": [{"whole_spin": "singlet", "tries": 136, "path": "The lowest found. A lower one may exist.", "stages": [{"saddle_between": "the reactants' complex and the products' complex, by descents on the potential, whose saddle is like this one", "imaginary_mode_cm-1": "1495i", "enthalpy_over_the_free_reactants_at_298_K_kJ_mol": {"ωB97M-V": 16.2, "PW6B95-D3(BJ)": 14.7, "PBE0-D3(BJ)": 2.3, "r²SCAN-D4": -6.9, "CCSD(T)": 17.6, "range": "24.5 kJ/mol, 212% of their mean size", "signs": "differ"}, "of_which_zero_point_kJ_mol": -2.7, "entropy_at_298_K_J_mol_K": -167.2, "parting": ["Al–C 2.18 Å, order 0.58", "H–N 1.35 Å, order 0.38"], "forming": ["Al–N 1.92 Å, order 0.68; summed over that group's 2 donor atoms, 0.74", "H–C 1.42 Å, order 0.45"], "other_bonds_between_the_two": ["Al–H 1.79 Å, order 0.18"], "charge_on_the_first_reactants_atoms_e": -0.02, "structure_Å": "Al 0.00 0.00 0.00; C 1.77 -0.10 0.82; H 1.71 -0.34 1.89; H 2.32 0.86 0.72; H 2.39 -0.88 0.35; C -1.01 1.72 0.87; H -1.08 1.03 1.73; H -0.43 2.59 1.23; H -2.05 2.03 0.67; H -1.05 -1.20 -0.07; N -1.12 0.81 -2.56; H -1.92 1.40 -2.35; H -1.43 -0.15 -2.48; N -0.09 1.05 -1.60; H 0.72 1.43 -2.07; H -0.55 1.63 -0.47"}], "lowest_complexes_found": [{"what": "the reactants' complex", "enthalpy_over_the_free_reactants_at_298_K_kJ_mol": {"ωB97M-V": -109.3, "PW6B95-D3(BJ)": -107.7, "PBE0-D3(BJ)": -111.9, "r²SCAN-D4": -114.4, "range": "6.7 kJ/mol, 6% of their mean size", "signs": "agree"}, "entropy_at_298_K_J_mol_K": -161.2, "parting": ["Al–C 1.98 Å, order 1.03", "H–N 1.02 Å, order 0.95"], "forming": ["Al–N 2.08 Å, order 0.49", "H–C 3.00 Å, order 0.00"], "charge_on_the_first_reactants_atoms_e": -0.29}]}], "rates": {"°C": [100, 200, 300, 400], "log10_rate_constant_cm3_per_molecule_and_s": {"ωB97M-V": [-16.8, -16.3, -15.9, -15.6], "PW6B95-D3(BJ)": [-16.6, -16.2, -15.8, -15.5], "PBE0-D3(BJ)": [-15.1, -14.9, -14.8, -14.6], "r²SCAN-D4": [-14.2, -14.1, -14.1, -14.0], "CCSD(T)": [-17.0, -16.5, -16.0, -15.7], "range": [2.8, 2.4, 1.9, 1.7]}, "ωB97M-V_log10_chance_per_collision": [-7.5, -7.0, -6.7, -6.4], "ωB97M-V_limited_at_300_°C_by": "a saddle", "ωB97M-V_tunnelling_factor_at_the_highest_saddle": [3.7, 2.3, 1.8, 1.5]}, "run_times": ["search over shapes, conformers and spins, with the learned potential OrbMol-v2, 4 runs (5 to 11 atoms): 9 to 20 s each on 4 vCPUs (AMD EPYC, Intel Xeon).", "ωB97X-D3(BJ) relaxations and vibrations, and single points in four functionals, in PySCF, 4 runs (5 to 11 atoms): 15 to 333 s each on 4 vCPUs (AMD EPYC, Intel Xeon).", "search for a reaction's path, with the learned potential OrbMol-v2, 2 runs (16 atoms): 433 to 482 s each on 16 vCPUs (AMD EPYC).", "ωB97X-D3(BJ) saddle search and vibrations, and single points in four functionals, in PySCF (16 atoms): 367 s on 8 vCPUs (Intel Xeon).", "ωB97X-D3(BJ) relaxation of a complex, its vibrations, and single points in four functionals, in PySCF (16 atoms): 354 s on 8 vCPUs (Intel Xeon).", "CCSD(T) in a triple-zeta basis, and MP2 in that and a quadruple-zeta one, in PySCF (16 atoms): 788 s on 16 vCPUs (AMD EPYC).", "CCSD(T) in a triple-zeta basis, and MP2 in that and a quadruple-zeta one, in PySCF, 3 runs (5 to 10 atoms): 7 to 158 s each on 4 vCPUs (AMD EPYC).", "CCSD(T) in a triple-zeta basis, and MP2 in that and a quadruple-zeta one, in PySCF (11 atoms): 119 s on 8 vCPUs (Intel Xeon)."]}